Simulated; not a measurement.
{"formula": "LaHfO2N", "space_group": "I2_12_12_1", "property": "elastic stiffness", "method": {"name": "r²SCAN, from the stresses under strains of about 1% with the atoms relaxed, at 0 K", "program": "dft", "known_error": "In our tests of r²SCAN on semiconductors and insulators without moments, the bulk modulus was typically 6% from the measured one (167 crystals), and the shear modulus 4%, mostly too high (57)."}, "notes": ["The constants are the independent ones, in Voigt's notation, with x along a and y in the plane of a and b.", "The first three moduli are a polycrystal's, as Hill's means of Reuss's and Voigt's bounds, and they give the sound speeds and the Debye temperature. The hydrostatic bulk modulus is a single crystal's, in the limit of zero pressure. The minimum conductivity is Cahill's estimate of what vibrations alone would carry in the same solid fully disordered, at high temperature, and isn't the crystal's.", "An elastically stable crystal can still have unstable vibrations.", "The values leave out spin–orbit coupling.", "The remaining notes are on the crystal's structure and ground state.", "The gap in r²SCAN is typically 20 to 30% too narrow, by our tests."], "values": {"bulk_modulus_GPa": 185, "shear_modulus_GPa": 99.7, "young_modulus_GPa": 254, "poisson_ratio": 0.27, "elastically_stable": true, "elastic_constants_GPa": {"C11": 387, "C12": 119, "C13": 124, "C22": 319, "C23": 88.5, "C33": 315, "C44": 89.9, "C55": 96.6, "C66": 86.6}, "density_g_per_cm3": 8.68, "hydrostatic_bulk_modulus_GPa": 184, "bulk_modulus_bounds_GPa": [184, 187], "shear_modulus_bounds_GPa": [98.8, 101], "universal_anisotropy_index": 0.11, "bulk_over_shear_modulus": 1.86, "young_moduli_along_x_y_z_GPa": [314, 273, 266], "linear_compressibilities_along_x_y_z_per_TPa": [1.28, 2.08, 2.09], "longitudinal_sound_speed_km_per_s": 6.06, "transverse_sound_speed_km_per_s": 3.39, "mean_sound_speed_km_per_s": 3.77, "debye_temperature_K": 467, "minimum_lattice_thermal_conductivity_W_per_m_K": 1.2}, "structure": {"cell": {"a": 5.856, "b": 5.864, "c": 8.102}, "sites": [["La", "4a", 0.2302, 0, 0.25], ["Hf", "4b", 0.25, 0.5156, 0], ["O", "4a", 0.6464, 0, 0.25], ["O", "4c", 0, 0.25, 0.055], ["N", "4c", 0, 0.25, 0.4389]], "relaxed_in": "r²SCAN", "starting_structure": "a guess, made by putting other elements into another crystal's structure, and relaxing or resizing it with learned potentials"}, "ground_state": {"method": "r²SCAN", "program": "dft", "energy_above_hull_meV_per_atom": 4, "magnetic_order": "none"}, "run_times": {"this_property": ["r²SCAN relaxation in a fixed cell for the elastic constants, 6 runs (10 atoms, 5×5×5 k-mesh): from 12 s to 17 s (both of those: 5 steps) on 16 vCPUs (AMD EPYC), summing to 89 s.", "r²SCAN relaxation in a fixed cell for the elastic constants (10 atoms, 5×5×5 k-mesh, 4 steps): 21 s on 4 vCPUs (AMD EPYC).", "Together these used 25 vCPU-minutes."]}}